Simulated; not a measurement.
{"series": "Sb clusters on bare monoclinic HfO₂(-111)", "what_changes": "the number of atoms", "about": "These values are gathered from the members' own records, and the series may have further members that aren't given here. A pair of members is compared in the methods that have both. The methods disagree on it if two put it in opposite orders, each by more than any stated margin, and it's otherwise too close to tell if one is within that margin. Signs are counted likewise. A percentage is null where the mean size is within the margin. Agreement between methods doesn't show that they're right.", "quantities": [{"quantity": "heaped less flat, for the whole cluster (positive if flat is lower), in eV", "methods_and_checks": ["Slab DFT in our DFT code, on the lowest flat and heaped clusters that a search with learned potentials and DFT found. Each semilocal method relaxed those, and any hybrid's or VASP's values are single points. A positive binding is a gain. One that breaks or much stretches a bond of the slab counts as reacted, and is used only where no other was found, or where most clusters react. A cluster is heaped if an atom sits on top of others, or stands over 1.2 Å above one and clearly further from the slab, so an upright one counts. Any other is called flat, and can be tilted, puckered or even three-dimensional. Either may be a saddle. This method missed our own marks against measurements. In r²SCAN+rVV10, dimers' binding on metals had a median error of 47% (0.09 eV; always guessing the measured median gives 34%), too strong in 6 of 14, with the right sign in 10 of 11 changes over 0.1 eV. Lone atoms' binding, nearly all on metals, had a median error of 26% (0.53 eV; always guessing the measured median gives 15%), too strong in 21 of 26, with the right sign in 48 of 62 changes over 0.1 eV. Whether the flat cluster of six is the lower gave the observed wetting in 50 of 59 pairs, and wrongly said 'wets' in 9 and 'does not wet' in 0, while guessing that metals alone are wetted gets 50. No nitride, silica or passivated face was among these. The search can miss a form's lowest cluster, and the slab, its mesh or a sheet's cell can be too small. A search of twice the effort from another seed, on 25 random pairs whose surface mostly stays intact, ended over 0.1 eV lower for 8 of 129 structures and as much higher for 1 (by at most 1.2 eV, or 11% of that one's binding against free atoms). It found 6 forms that the first hadn't, and missed 3. With a denser mesh (and a metal one layer thicker) or a wider sheet, the binding per atom of 12 clusters of four against free atoms moved by at most 0.09 eV (2%). Heaped less flat moved by at most 0.11 eV (10% of its mean size), but for one case whose new search missed the lowest heap, by 2.0 eV."], "members": [{"member": "2 atoms", "note": "In PBEsol its lone adatom is another, from a wider search.", "r²SCAN+rVV10": 0.93, "PBEsol": 0.81, "rev-vdW-DF2": 0.77, "HSE06+D3(BJ)": 0.99}, {"member": "3 atoms", "note": "In PBEsol its lone adatom is another, from a wider search.", "r²SCAN+rVV10": 1.09, "PBEsol": 0.98, "rev-vdW-DF2": 1.0}, {"member": "4 atoms", "note": "Its flat form's atoms differ in height by 0.8 Å, so that form isn't a level layer. In PBEsol its lone adatom is another, from a wider search.", "r²SCAN+rVV10": -0.39, "PBEsol": -0.54, "rev-vdW-DF2": -0.47, "HSE06+D3(BJ)": -0.25}, {"member": "5 atoms", "note": "In PBEsol its lone adatom is another, from a wider search.", "r²SCAN+rVV10": -0.12, "PBEsol": -0.38, "rev-vdW-DF2": -0.13}, {"member": "6 atoms", "note": "Its flat form's atoms differ in height by 0.8 Å, so that form isn't a level layer. In PBEsol its lone adatom is another, from a wider search. Its own record lists doubts.", "r²SCAN+rVV10": -0.94, "PBEsol": -1.07, "rev-vdW-DF2": -1.04, "HSE06+D3(BJ)": -0.86}], "agreement": {"margin": 0.05, "all methods": {"on_each_member's_sign": {"agree": 5, "disagree": 0}, "on_each_pair's_order": {"agree": 10, "disagree": 0}}, "PBEsol against r²SCAN+rVV10": {"on_each_member's_sign": {"agree": 5, "disagree": 0}, "on_each_pair's_order": {"agree": 10, "disagree": 0}, "mean_difference": -0.154, "mean_absolute_difference_as_percent_of_the_mean_size": 22.2, "mean_absolute_difference_in_changes_between_members_as_percent_of_their_mean_size": 6.1}, "rev-vdW-DF2 against r²SCAN+rVV10": {"on_each_member's_sign": {"agree": 5, "disagree": 0}, "on_each_pair's_order": {"agree": 10, "disagree": 0}, "mean_difference": -0.088, "mean_absolute_difference_as_percent_of_the_mean_size": 12.7, "mean_absolute_difference_in_changes_between_members_as_percent_of_their_mean_size": 5.9}, "HSE06+D3(BJ) against r²SCAN+rVV10": {"on_each_member's_sign": {"agree": 3, "disagree": 0}, "on_each_pair's_order": {"agree": 3, "disagree": 0}, "mean_difference": 0.0933, "mean_absolute_difference_as_percent_of_the_mean_size": 12.4, "mean_absolute_difference_in_changes_between_members_as_percent_of_their_mean_size": 4.3}}}, {"quantity": "binding of the last atom, against a lone adatom, in eV", "methods_and_checks": ["Slab DFT in our DFT code, on the lowest flat and heaped clusters that a search with learned potentials and DFT found. Each semilocal method relaxed those, and any hybrid's or VASP's values are single points. A positive binding is a gain. One that breaks or much stretches a bond of the slab counts as reacted, and is used only where no other was found, or where most clusters react. A cluster is heaped if an atom sits on top of others, or stands over 1.2 Å above one and clearly further from the slab, so an upright one counts. Any other is called flat, and can be tilted, puckered or even three-dimensional. Either may be a saddle. This method missed our own marks against measurements. In r²SCAN+rVV10, dimers' binding on metals had a median error of 47% (0.09 eV; always guessing the measured median gives 34%), too strong in 6 of 14, with the right sign in 10 of 11 changes over 0.1 eV. Lone atoms' binding, nearly all on metals, had a median error of 26% (0.53 eV; always guessing the measured median gives 15%), too strong in 21 of 26, with the right sign in 48 of 62 changes over 0.1 eV. Whether the flat cluster of six is the lower gave the observed wetting in 50 of 59 pairs, and wrongly said 'wets' in 9 and 'does not wet' in 0, while guessing that metals alone are wetted gets 50. No nitride, silica or passivated face was among these. The search can miss a form's lowest cluster, and the slab, its mesh or a sheet's cell can be too small. A search of twice the effort from another seed, on 25 random pairs whose surface mostly stays intact, ended over 0.1 eV lower for 8 of 129 structures and as much higher for 1 (by at most 1.2 eV, or 11% of that one's binding against free atoms). It found 6 forms that the first hadn't, and missed 3. With a denser mesh (and a metal one layer thicker) or a wider sheet, the binding per atom of 12 clusters of four against free atoms moved by at most 0.09 eV (2%). Heaped less flat moved by at most 0.11 eV (10% of its mean size), but for one case whose new search missed the lowest heap, by 2.0 eV."], "members": [{"member": "2 atoms", "note": "In PBEsol its lone adatom is another, from a wider search.", "r²SCAN+rVV10": 1.84, "PBEsol": 1.95, "rev-vdW-DF2": 2.01, "HSE06+D3(BJ)": 1.8}, {"member": "3 atoms", "note": "In PBEsol its lone adatom is another, from a wider search.", "r²SCAN+rVV10": 1.78, "PBEsol": 1.82, "rev-vdW-DF2": 1.75}, {"member": "4 atoms", "note": "Its flat form's atoms differ in height by 0.8 Å, so that form isn't a level layer. In PBEsol its lone adatom is another, from a wider search.", "r²SCAN+rVV10": 1.54, "PBEsol": 1.92, "rev-vdW-DF2": 1.77}, {"member": "5 atoms", "note": "In PBEsol its lone adatom is another, from a wider search.", "r²SCAN+rVV10": 0.79, "PBEsol": 0.88, "rev-vdW-DF2": 0.78}, {"member": "6 atoms", "note": "Its flat form's atoms differ in height by 0.8 Å, so that form isn't a level layer. In PBEsol its lone adatom is another, from a wider search. Its own record lists doubts.", "r²SCAN+rVV10": 2.09, "PBEsol": 2.11, "rev-vdW-DF2": 2.19}], "agreement": {"margin": 0.05, "all methods": {"on_each_member's_sign": {"agree": 5, "disagree": 0}, "on_each_pair's_order": {"agree": 8, "disagree": 1, "too_close_to_tell": 1}}, "PBEsol against r²SCAN+rVV10": {"on_each_member's_sign": {"agree": 5, "disagree": 0}, "on_each_pair's_order": {"agree": 8, "disagree": 1, "too_close_to_tell": 1}, "mean_difference": 0.128, "mean_absolute_difference_as_percent_of_the_mean_size": 8.0, "mean_absolute_difference_in_changes_between_members_as_percent_of_their_mean_size": 27.2}, "rev-vdW-DF2 against r²SCAN+rVV10": {"on_each_member's_sign": {"agree": 5, "disagree": 0}, "on_each_pair's_order": {"agree": 9, "disagree": 0, "too_close_to_tell": 1}, "mean_difference": 0.092, "mean_absolute_difference_as_percent_of_the_mean_size": 6.7, "mean_absolute_difference_in_changes_between_members_as_percent_of_their_mean_size": 24.1}}}]}